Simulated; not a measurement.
{"formula": "Fr2TlSbBr6", "space_group": "Fm-3m", "property": "orbital make-up of the electronic states", "method": {"name": "r²SCAN+rVV10, with Löwdin's projections of the states", "program": "our DFT code", "known_error": "In our tests on 61 crystals, our DFT code and VASP agreed within 0.05 eV on a centre and 1 point on a share nine times in ten, but another choice of orbitals often changes a share by 10 to 60% of itself, and typically moves a centre by 0.1 eV, or by 0.3 for an early metal's d and 0.7 for a metal's p."}, "notes": ["Our DFT code projects the states on free atoms' orbitals, made orthogonal by Löwdin's method, and our own script averages over energy, so counts and shares are approximate.", "A shell's centre is the mean energy of the middle 80% of its filled states, over all its element's atoms, and its marks are the means around their 10% and 90% points. Its count includes its share of the bonds, so a formally empty shell has one too.", "Energies are from the valence-band top, and states are counted down to −17 eV. A shell may have gaps between its marks, so its centre is a mean and needn't be a level. Weight in a distant band can pull a mark far out, and the centre too.", "The shares of the highest filled and the lowest empty state are means over any states that are degenerate with them. Those within 0.3 eV can differ, since a flatter band nearby can outweigh that state.", "The rest of the states lies in shells that aren't named, such as most elements' outer s, or in no orbital, as between the atoms. Most metals' empty p shells aren't projected on, so their neighbours' counts and shares take in part of that weight.", "These states are calculated without spin–orbit coupling, which would split Br 4p, Sb 5p and Tl 6p, and could mix or swap the make-up of the band edges.", "The remaining notes are on the crystal's structure and ground state.", "Nearly all the compounds of Fr from which the hull is built are copies of like elements' compounds, so a missing competing phase is likelier than usual.", "Without spin–orbit coupling, the gap in r²SCAN+rVV10 of a halide of Tl or Pb is typically about 10% too narrow.", "With spin–orbit coupling a gap in r²SCAN+rVV10 is usually too narrow, so it needn't be nearer the real one than the gap without."], "caution": "Some of these results are doubtful; see the notes after them.", "structure": {"cell": {"a": 11.704}, "sites": [["Fr", "8c", 0.25, 0.25, 0.25], ["Tl", "4a", 0, 0, 0], ["Sb", "4b", 0.5, 0.5, 0.5], ["Br", "24e", 0.2621, 0, 0]], "relaxed_in": "r²SCAN+rVV10", "starting_structure": "a guess, made by putting other elements into another crystal's structure, with its cell estimated from like compounds, by learned potentials and a fit to DFT's volumes"}, "values": {"filled_shells": {"Tl 6s": {"electrons_per_atom": 1.9, "centre_eV": -4.96, "lower_mark_eV": -6.9, "upper_mark_eV": -1.5}, "Tl 6p": {"electrons_per_atom": 1.0, "centre_eV": null, "lower_mark_eV": null, "upper_mark_eV": -2.1}, "Sb 5s": {"electrons_per_atom": 1.9, "centre_eV": -8.84, "lower_mark_eV": -13.0, "upper_mark_eV": -1.5}, "Sb 5p": {"electrons_per_atom": 2.2, "centre_eV": null, "lower_mark_eV": null, "upper_mark_eV": -3.5}, "Br 4p": {"electrons_per_atom": 5.5, "centre_eV": -3.29, "lower_mark_eV": -5.2, "upper_mark_eV": -2.4}}, "shares_within_0.3_eV_of_the_valence_band_top_percent": {"Br 4p": 55, "Tl 6s": 22, "Sb 5s": 14, "Sb 5p": 4, "Tl 6p": 3, "the rest": 2}, "shares_within_0.3_eV_of_the_conduction_band_bottom_percent": {"Sb 5p": 46, "Tl 6p": 30, "Br 4p": 12, "the rest": 12}, "shares_of_the_highest_filled_state_percent": {"Br 4p": 60, "Tl 6s": 24, "Sb 5s": 15}, "shares_of_the_lowest_empty_state_percent": {"Sb 5p": 46, "Tl 6p": 33, "Br 4p": 8, "the rest": 12}}, "ground_state": {"method": "r²SCAN+rVV10", "program": "our DFT code", "energy_above_hull_meV_per_atom": 29, "magnetic_order": "none"}, "notes_on_the_results": {"notes": ["Part of Tl 6p lies far down, among the s bands, which pull its lower mark down to −15.7 eV, and can pull its centre too, which comes out at −6.71 eV, so neither is given as a value.", "Part of Sb 5p lies far down, among the s bands, which pull its lower mark down to −14.4 eV, and can pull its centre too, which comes out at −5.92 eV, so neither is given as a value.", "At the valence-band top the band is so light that few k-points lie near it, so the shares within 0.3 eV of it may be off by 10 points."]}, "run_times": {"this_property": ["Our DFT code, r²SCAN+rVV10 single point with density of states (10 atoms, 4×4×4 k-mesh, 8×8×8 k-mesh for the density of states): 20 s on 16 vCPUs (Intel Xeon)."]}}